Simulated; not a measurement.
{"formula": "La2InSe", "space_group": "Cmcm", "property": "orbital make-up of the electronic states", "method": {"name": "r²SCAN+rVV10, with Löwdin's projections of the states", "program": "our DFT code", "known_error": "In our tests on 61 crystals, our DFT code and VASP agreed within 0.05 eV on a centre and 1 point on a share nine times in ten, but another choice of orbitals often changes a share by 10 to 60% of itself, and typically moves a centre by 0.1 eV, or by 0.3 for an early metal's d and 0.7 for a metal's p."}, "notes": ["Our DFT code projects the states on free atoms' orbitals, made orthogonal by Löwdin's method, and our own script averages over energy, so counts and shares are approximate.", "A shell's centre is the mean energy of the middle 80% of its filled states, over all its element's atoms, and its marks are the means around their 10% and 90% points. Its count includes its share of the bonds, so a formally empty shell has one too.", "Energies are from the Fermi level, and states are counted down to −12 eV, or −17 for La 5d, In 5s, In 5p and Se 4p. A shell may have gaps between its marks, so its centre is a mean and needn't be a level. Weight in a distant band can pull a mark far out, and the centre too.", "Densities of states are of both spins, and are converged to about 5%, except beside narrow peaks and in dips. Those at the Fermi level are averaged over about 0.1 eV, so beside a steep edge they take in its tail.", "The rest of the states lies in shells that aren't named, such as most elements' outer s, or in no orbital, as between the atoms. Most metals' empty p shells aren't projected on, so their neighbours' counts and shares take in part of that weight.", "The d shell of La is wide enough to take in part of the neighbours' states, so its weight in the filled states and at the Fermi level can be too high.", "The f shell of La is empty in the free atom, so its count is mixed in from other states, and its weight in the filled states and at the Fermi level depends much on the projection.", "These states are calculated without spin–orbit coupling, which would split In 5p and Se 4p."], "structure": {"cell": {"a": 4.502, "b": 24.437, "c": 4.435}, "sites": [["La", "4c", 0, 0.07, 0.25], ["La", "4c", 0, 0.3151, 0.25], ["In", "4c", 0, 0.4598, 0.25], ["Se", "4c", 0, 0.1924, 0.25]], "relaxed_in": "r²SCAN+rVV10", "starting_structure": "a guess, made by putting other elements into a known structure and scaling its cell"}, "values": {"filled_shells": {"La 5d": {"electrons_per_atom": 2.1, "centre_eV": -2.11, "lower_mark_eV": null, "upper_mark_eV": -0.2}, "La 4f": {"electrons_per_atom": 0.1, "centre_eV": -1.88, "lower_mark_eV": -4.3, "upper_mark_eV": -0.1}, "In 5s": {"electrons_per_atom": 1.1, "centre_eV": -5.18, "lower_mark_eV": -6.7, "upper_mark_eV": -3.0}, "In 5p": {"electrons_per_atom": 2.2, "centre_eV": -1.3, "lower_mark_eV": -4.5, "upper_mark_eV": -0.3}, "Se 4p": {"electrons_per_atom": 4.5, "centre_eV": -4.21, "lower_mark_eV": -4.9, "upper_mark_eV": -3.7}}, "states_at_the_fermi_level_per_eV_per_atom": 0.61, "mean_states_per_eV_per_atom_in_ranges_from_the_fermi_level": {"−1.5 to 0 eV": 0.73, "−0.3 to 0 eV": 0.8, "0 to 0.3 eV": 0.53, "0 to 1.5 eV": 1.6}, "shares_at_the_fermi_level_percent": {"La 5d": 66, "In 5p": 19, "La 4f": 8, "Se 4p": 2, "In 5s": 1, "the rest": 4}, "states_at_the_fermi_level_per_eV_per_atom_of_its_element": {"La 5d": 0.8, "La 4f": 0.1, "In 5s": 0.014, "In 5p": 0.46, "Se 4p": 0.039}}, "ground_state": {"method": "r²SCAN+rVV10", "program": "our DFT code", "energy_above_hull_meV_per_atom": 41, "magnetic_order": "none"}, "notes_on_the_results": {"notes": ["Part of La 5d lies far down, among the s bands, which pull its lower mark down to −6.6 eV, so that isn't given as a value.", "Within 1.5 eV of the Fermi level the density of states, per eV and atom and averaged over about 0.1 eV, is highest (7.32) at the upper end of that range. Within 1.5 eV of the Fermi level it is lowest (0.40) at the lower end of that range."]}, "run_times": {"this_property": ["Our DFT code, r²SCAN+rVV10 single point with density of states (8 atoms, 8×8×8 k-mesh, 15×15×15 k-mesh for the density of states): 48 s on 16 vCPUs (AMD EPYC)."]}}